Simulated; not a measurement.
{"material": "I4₁/amd Sn(100) on Fm-3m Li₂O(111)", "family": "metals on semiconductors and insulators", "design": {"substrate": "Li2O", "film": "Sn", "fit": 1}, "method": "One abrupt interface between two stoichiometric slabs in vacuum, at 0 K, with the film strained to the substrate. Indices are on the axes of each space group's standard setting. Each crystal was relaxed beforehand in r²SCAN+rVV10 in VASP. The learned potential PET-MAD ranked its faces and endings, and with D3 chose the arrangement, and but for magnetic metals and some other magnets set the film's thinning and inner displacements and each slab's far face, which DFT holds as they are. r²SCAN+rVV10 in our DFT code (PAW, 480 eV, dipole correction) relaxed up to 6 Å on each side of the interface, and the same atoms of each slab alone, for up to three pairs of endings. The values are those of the pair with the highest work of separation less the cost of its two cuts, which is the potential's less what the bare slabs gain in DFT. Band edges are those of the unstrained bulk crystals in HSE06, plus any spin–orbit shift from r²SCAN in VASP, lined up by the atoms' potentials in each slab's middle, and followed to the interface along any field there.", "check_against_measurements": {"summary": "The barriers were compared with published measurements on 249 pairs, whatever face was measured and with a pair's two barriers related by its measured gap, and were 0.45 eV off for electrons and 0.53 for holes (root mean square), with the largest misses on wide gaps. Their differences between two substrates under one metal beat predicting none, though for electrons only narrowly without the gaps of over 5 eV, but those between two metals on one substrate didn't: they were 0.44 eV off against 0.38, though 70% of those measured at 0.2 eV or more had the right sign. The works were compared with those of 62 pairs, mostly from liquid drops on ceramics or glass and then raised by 28% (the median by which the solid metals' calculated surface energies exceed their liquids' measured surface tensions), and were 0.76 J/m² too high on average, most of all on nitrides, SiC and diamond, and their differences were worse than predicting none (1.04 against 0.54 J/m²). The dipole is unchecked. Where two metals' barriers were calculated to differ by 0.65 eV or more, the measured difference was typically a third of that, so a ranking of metals is the calculation's, and may not hold in real contacts. The 25 electron barriers that were calculated at 0.6 eV or less, with 1.5 eV or more for holes, were 0.5 eV too low on average. About a fifth of the library was added after this comparison: most of its magnets, ordered alloys and semimetals, every crystal of over 24 atoms, and those with Pr, Nd or a noble gas. Eleven electron barriers with those metals, seven of them Cr's, were then 0.77 eV off, or 0.43 without Cr on BN, which was 2.2 eV too low. Three more were stopped unfinished.", "properties": {"electron barrier": {"bar": "missed, with an error in a change of substrate of 0.63 eV, against a bar of 0.40 and 1.31 for predicting no change", "least_change_taken_as_resolved": "0.65 eV"}, "hole barrier": {"bar": "missed, with an error in a change of substrate of 0.80 eV, against a bar of 0.40 and 1.71 for predicting no change", "least_change_taken_as_resolved": "0.8 eV"}}, "failed": {"a barrier's change between two metals on one substrate": "an error of 0.44 eV, against a bar of 0.40 and 0.38 for predicting no change", "work of separation": "an error in a change of 1.04 J/m², against a bar of 0.45 and 0.54 for predicting no change"}}, "known_limit": "Against measurements of liquid metals on crystals with a gap, this method's works of separation did worse than predicting no change. They are those of ideal, clean faces, and can be many times the measured ones, above all on diamond, SiC and nitrides. Our DFT code often warns that a k-mesh, which is shifted off Γ, lacks the crystal's symmetry. For 107 bulk crystals with that warning, the HSE06 gaps were within 0.1 eV of VASP's. Its effect on the slabs is untested.", "warnings": ["Nothing tests how far the two crystals would react in time, or whether this interface could be grown. Other faces, endings or oxygen contents can give very different values."], "caution": "Some of these results are doubtful; see the notes after them.", "substrate": {"formula": "Li2O", "space_group": "Fm-3m", "lattice_lengths_A": [4.565, 4.565, 4.565], "face": "(111)", "cells_in_the_ending": 1, "outer_planes_before_relaxing": "Li, O at 0.7 Å, Li at 1.3 Å, Li at 2.6 Å", "on_the_relaxed_bare_face": "each element's outermost atom lies at a depth of 0.0 Å for Li and 0.6 Å for O", "hse06_gap_eV": 6.67, "r2scan_rvv10_gap_without_spin_orbit_coupling_eV": 5.72, "spin_orbit_coupling_included": false, "bare_ionisation_energy_eV": 4.97, "bare_electron_affinity_eV": -1.69}, "film": {"formula": "Sn", "space_group": "I4_1/amd", "lattice_lengths_A": [5.836, 5.836, 3.185], "face": "(100)", "cells_in_the_ending": 1, "outer_planes_before_relaxing": "Sn₂, Sn₂ at 2.9 Å", "note": "The lattice lengths are the unstrained crystal's, and the bare levels the strained film's.", "bare_work_function_eV": 4.17}, "fit": "1 cell of Sn(100) on 2 of Li₂O(111), with [001] along [10-1], in 18.0 Å² and 50 atoms; the film is strained by +1.3% and −4.2% in the plane and +1.8% along its normal", "values": {"electron_barrier_eV": 4.5, "hole_barrier_eV": 2.17, "work_of_separation_J_per_m2": 0.48, "shortest_distance_across_A": 3.2, "interface_dipole_eV": 1.36}, "standard_errors": {}, "definitions": {"electron_barrier_eV": "The substrate's conduction edge less the Fermi level.", "hole_barrier_eV": "The Fermi level less the substrate's valence edge.", "work_of_separation_J_per_m2": "The energy to part the interface into two relaxed slabs, with the film still strained.", "shortest_distance_across_A": "The shortest distance between an atom of the substrate and one of the film.", "interface_dipole_eV": "How far joining raises the film's levels against the substrate's, from where a common vacuum level puts them."}, "search": ["the learned potential PET-MAD, with D3's dispersion, relaxed 32 placings, and has a work of separation of 0.58 J/m² for this one", "Li₂O ends, before relaxing and in one cell of its face, in Li, O at 0.7 Å, Li at 1.3 Å, Li at 2.6 Å", "Sn ends, before relaxing and in one cell of its face, in Sn₂, Sn₂ at 2.9 Å"], "other_endings": [], "bonding": "shortest distance across 3.20 Å (Sn–Li, the film's atom first); contacts within 1.17 times their covalent radii and 0.7 Å of both atoms' shortest: none", "structure": {"cell_A": [[3.228, 0.0, 0.0], [0.0, 5.591, 0.0], [0.0, 0.0, 43.2]], "symbols": "Li O Li Li O Li Li O Li Li O Li Li O Li Li O Li Li O Li Li O Li Li O Li Li O Li Li O Li Li O Li Li O Li Li O Li Sn Sn Sn Sn Sn Sn Sn Sn", "substrate_atoms": 42, "positions_from_the_learned_potential_A": [[0.0, 1.86, 7.35], [1.62, 2.79, 7.98], [1.62, 0.93, 8.64], [1.61, 2.79, 9.95], [1.62, 0.93, 10.61], [0.0, 1.86, 11.25], [1.61, 0.93, 12.56], [3.23, 1.86, 13.22], [1.61, 2.8, 13.88], [3.23, 1.86, 15.19], [1.61, 2.8, 15.85], [1.61, 0.93, 16.51], [1.61, 2.8, 17.83], [1.61, 0.93, 18.49], [3.23, 1.86, 19.15], [1.61, 0.93, 20.45], [3.23, 1.86, 21.1], [1.61, 2.8, 21.75], [3.22, 1.86, 23.07], [3.23, 0.0, 23.71], [1.6, 0.94, 24.38], [1.62, 4.66, 7.35], [0.0, 5.59, 7.98], [0.0, 3.73, 8.64], [0.0, 5.59, 9.95], [0.0, 3.73, 10.61], [1.61, 4.66, 11.25], [3.23, 3.73, 12.56], [1.61, 4.66, 13.22], [0.0, 5.59, 13.88], [1.61, 4.66, 15.19], [0.0, 5.59, 15.85], [3.23, 3.73, 16.51], [0.0, 5.59, 17.83], [0.0, 3.73, 18.49], [1.61, 4.66, 19.15], [0.0, 3.73, 20.45], [1.62, 4.66, 21.1], [0.0, 5.59, 21.75], [1.62, 4.67, 23.08], [1.61, 2.8, 23.71], [0.01, 3.73, 24.36], [0.24, 5.53, 35.85], [1.62, 2.73, 35.85], [1.89, 2.73, 32.88], [3.21, 5.53, 32.87], [0.26, 5.53, 29.91], [1.59, 2.73, 29.91], [1.89, 2.72, 26.96], [3.19, 5.52, 26.96]], "relaxed_positions_A": [[0.0, 1.86, 7.35], [1.62, 2.79, 7.98], [1.62, 0.93, 8.64], [1.61, 2.79, 9.95], [1.62, 0.93, 10.61], [0.0, 1.86, 11.25], [1.61, 0.93, 12.56], [3.23, 1.86, 13.22], [1.61, 2.8, 13.88], [3.23, 1.86, 15.19], [1.61, 2.8, 15.85], [1.61, 0.93, 16.51], [1.61, 2.8, 17.83], [1.61, 0.93, 18.49], [3.23, 1.86, 19.15], [1.62, 0.93, 20.46], [3.23, 1.86, 21.11], [1.62, 2.79, 21.77], [3.24, 1.86, 23.1], [3.24, -0.0, 23.74], [1.63, 0.93, 24.41], [1.62, 4.66, 7.35], [0.0, 5.59, 7.98], [0.0, 3.73, 8.64], [0.0, 5.59, 9.95], [0.0, 3.73, 10.61], [1.61, 4.66, 11.25], [3.23, 3.73, 12.56], [1.61, 4.66, 13.22], [0.0, 5.59, 13.88], [1.61, 4.66, 15.19], [0.0, 5.59, 15.85], [3.23, 3.73, 16.51], [0.0, 5.59, 17.83], [0.0, 3.73, 18.49], [1.61, 4.66, 19.15], [0.0, 3.73, 20.46], [1.62, 4.66, 21.11], [0.0, 5.59, 21.77], [1.62, 4.66, 23.1], [1.62, 2.79, 23.74], [0.01, 3.72, 24.41], [0.19, 5.55, 35.88], [1.57, 2.76, 35.88], [1.84, 2.75, 32.9], [3.15, 5.55, 32.9], [0.08, 5.55, 29.94], [1.67, 2.75, 29.94], [1.65, 2.76, 27.03], [3.3, 5.56, 27.03]], "largest_force_eV_per_A": 0.015}, "notes_on_the_results": {"warnings": ["In the joined cell, through much of the slab of Sn, some distances between neighbours have changed by about 0.4 Å beyond any strain, so it may no longer have the structure that is named."]}, "run_times": ["structure search with the learned potential PET-MAD and D3 (50 atoms): 86 s on 16 vCPUs (AMD EPYC).", "r²SCAN+rVV10 potentials and edges of a bulk crystal in our DFT code (3 atoms): 4 s on 16 vCPUs (AMD EPYC).", "HSE06 band edges of a bulk crystal in our DFT code (3 atoms): 4 s on 16 vCPUs (AMD EPYC).", "r²SCAN+rVV10 relaxation of a slab in our DFT code, 3 runs (8 to 50 atoms): 36 to 108 s each on 16 vCPUs (AMD EPYC, Intel Xeon).", "r²SCAN+rVV10 single point of a slab in our DFT code, 3 runs (8 to 50 atoms): 10 to 71 s each on 16 vCPUs (Intel Xeon)."]}